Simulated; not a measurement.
{"material": "P6₃/mmc Cr₂AlC(0001) on I4/mmm Ba₄Sb₂O(101)", "family": "metals on semiconductors and insulators", "design": {"substrate": "Ba4Sb2O", "film": "Cr2AlC", "fit": 1}, "method": "One abrupt interface between two stoichiometric slabs in vacuum, at 0 K, with the film strained to the substrate. Indices are on the axes of each space group's standard setting. Each crystal was relaxed beforehand in r²SCAN+rVV10 in VASP. The learned potential PET-MAD ranked its faces and endings, and with D3 chose the arrangement, and but for magnetic metals and some other magnets set the film's thinning and inner displacements and each slab's far face, which DFT holds as they are. r²SCAN+rVV10 in our DFT code (PAW, 480 eV, dipole correction) relaxed up to 6 Å on each side of the interface, and the same atoms of each slab alone, for up to three pairs of endings. The values are those of the pair with the highest work of separation less the cost of its two cuts, which is the potential's less what the bare slabs gain in DFT. Band edges are those of the unstrained bulk crystals in HSE06, plus any spin–orbit shift from r²SCAN in VASP, lined up by the atoms' potentials in each slab's middle, and followed to the interface along any field there.", "check_against_measurements": {"summary": "The barriers were compared with published measurements on 249 pairs, whatever face was measured and with a pair's two barriers related by its measured gap, and were 0.45 eV off for electrons and 0.53 for holes (root mean square), with the largest misses on wide gaps. Their differences between two substrates under one metal beat predicting none, though for electrons only narrowly without the gaps of over 5 eV, but those between two metals on one substrate didn't: they were 0.44 eV off against 0.38, though 70% of those measured at 0.2 eV or more had the right sign. The works were compared with those of 62 pairs, mostly from liquid drops on ceramics or glass and then raised by 28% (the median by which the solid metals' calculated surface energies exceed their liquids' measured surface tensions), and were 0.76 J/m² too high on average, most of all on nitrides, SiC and diamond, and their differences were worse than predicting none (1.04 against 0.54 J/m²). The dipole is unchecked. Where two metals' barriers were calculated to differ by 0.65 eV or more, the measured difference was typically a third of that, so a ranking of metals is the calculation's, and may not hold in real contacts. The 25 electron barriers that were calculated at 0.6 eV or less, with 1.5 eV or more for holes, were 0.5 eV too low on average. About a fifth of the library was added after this comparison: most of its magnets, ordered alloys and semimetals, every crystal of over 24 atoms, and those with Pr, Nd or a noble gas. Eleven electron barriers with those metals, seven of them Cr's, were then 0.77 eV off, or 0.43 without Cr on BN, which was 2.2 eV too low. Three more were stopped unfinished.", "properties": {"electron barrier": {"bar": "missed, with an error in a change of substrate of 0.63 eV, against a bar of 0.40 and 1.31 for predicting no change", "least_change_taken_as_resolved": "0.65 eV"}, "hole barrier": {"bar": "missed, with an error in a change of substrate of 0.80 eV, against a bar of 0.40 and 1.71 for predicting no change", "least_change_taken_as_resolved": "0.8 eV"}}, "failed": {"a barrier's change between two metals on one substrate": "an error of 0.44 eV, against a bar of 0.40 and 0.38 for predicting no change", "work of separation": "an error in a change of 1.04 J/m², against a bar of 0.45 and 0.54 for predicting no change"}}, "known_limit": "Against measurements of liquid metals on crystals with a gap, this method's works of separation did worse than predicting no change. They are those of ideal, clean faces, and can be many times the measured ones, above all on diamond, SiC and nitrides. Our DFT code often warns that a k-mesh, which is shifted off Γ, lacks the crystal's symmetry. For 107 bulk crystals with that warning, the HSE06 gaps were within 0.1 eV of VASP's. Its effect on the slabs is untested.", "warnings": ["Cr₂AlC is taken to have no magnetic order, and so has no spin here, whether or not r²SCAN would give it a moment.", "Nothing tests how far the two crystals would react in time, or whether this interface could be grown. Other faces, endings or oxygen contents can give very different values."], "caution": "Some of these results are doubtful; see the notes after them.", "substrate": {"formula": "Ba4Sb2O", "space_group": "I4/mmm", "lattice_lengths_A": [5.251, 5.251, 18.231], "face": "(101)", "cells_in_the_ending": 1, "outer_planes_before_relaxing": "Ba, Sb at 1.0 Å, Ba at 1.7 Å, Sb at 2.4 Å", "on_the_relaxed_bare_face": "each element's outermost atom lies at a depth of 0.0 Å for Ba, 0.9 Å for Sb and 3.7 Å for O", "hse06_gap_eV": 0.96, "r2scan_rvv10_gap_without_spin_orbit_coupling_eV": 0.91, "spin_orbit_coupling_included": true, "bare_ionisation_energy_eV": 2.67, "bare_electron_affinity_eV": 1.72}, "film": {"formula": "Cr2AlC", "space_group": "P6_3/mmc", "lattice_lengths_A": [2.824, 2.824, 12.603], "face": "(0001)", "cells_in_the_ending": 1, "outer_planes_before_relaxing": "Cr, C at 1.1 Å, Cr at 2.1 Å", "on_the_relaxed_bare_face": "each element's outermost atom lies at a depth of 0.0 Å for Cr, 1.0 Å for C and 4.1 Å for Al", "note": "The lattice lengths are the unstrained crystal's, and the bare levels the strained film's.", "bare_work_function_eV": 4.68}, "fit": "14 cells of Cr₂AlC(0001) on 2 of Ba₄Sb₂O(101), with [01-10] along [1-1-1], in 99.6 Å² and 182 atoms; the film is strained by +3.5% and −0.4% in the plane and −1.2% along its normal", "values": {"electron_barrier_eV": -0.01, "hole_barrier_eV": 0.96, "work_of_separation_J_per_m2": 1.61, "shortest_distance_across_A": 2.7, "interface_dipole_eV": 2.96}, "standard_errors": {"electron_barrier_eV": 0.2, "hole_barrier_eV": 0.2, "interface_dipole_eV": 0.2}, "definitions": {"electron_barrier_eV": "The substrate's conduction edge less the Fermi level.", "hole_barrier_eV": "The Fermi level less the substrate's valence edge.", "work_of_separation_J_per_m2": "The energy to part the interface into two relaxed slabs, with the film still strained.", "shortest_distance_across_A": "The shortest distance between an atom of the substrate and one of the film.", "interface_dipole_eV": "How far joining raises the film's levels against the substrate's, from where a common vacuum level puts them.", "standard_errors": "Rough allowances for tied endings, a field in a slab, charge in r²SCAN's bands or a semimetal's gap on the k-mesh. They aren't statistical, and leave out the method's own error."}, "search": ["the learned potential PET-MAD, with D3's dispersion, relaxed 64 placings of 4 pairs of endings, and has a work of separation of 1.56 J/m² for this one", "Ba₄Sb₂O ends, before relaxing and in one cell of its face, in Ba, Sb at 1.0 Å, Ba at 1.7 Å, Sb at 2.4 Å", "Cr₂AlC ends, before relaxing and in one cell of its face, in Cr, C at 1.1 Å, Cr at 2.1 Å"], "other_endings": ["in the same DFT with Cr₂AlC ending in Al, Cr at 2.1 Å, which ranks 0.59 J/m² behind: electron barrier −0.03 eV, hole barrier 0.99 eV, dipole +2.85 eV and work of separation 0.97 J/m², with a bare work function of 4.53 eV for Cr₂AlC and Al–Sb nearest across (its joined cell's furthest atom, of Ba, moved 1.05 Å; less sure, for charge in r²SCAN's own bands and a negative barrier)", "in the same DFT with Ba₄Sb₂O ending in BaO, Ba at 0.9 Å, Sb at 1.8 Å, Ba at 2.5 Å and Cr₂AlC ending in Al, Cr at 2.1 Å, which ranks 0.73 J/m² behind: electron barrier 0.69 eV, hole barrier 0.26 eV, dipole +2.72 eV and work of separation 0.83 J/m², with a bare ionisation energy of 2.07 eV for Ba₄Sb₂O, a bare work function of 4.53 eV for Cr₂AlC and Al–O nearest across (its joined cell's furthest atom, of O, moved 0.79 Å)"], "bonding": "shortest distance across 2.70 Å (Cr–Sb, the film's atom first); contacts within 1.17 times their covalent radii and 0.7 Å of both atoms' shortest: Cr–Sb 6.0 per nm² at 2.70–2.78 Å, Cr–Ba 6.0 per nm² at 2.95–3.62 Å", "structure": {"cell_A": [[2.626, 9.486, 0.0], [-10.503, 0.0, 0.0], [0.0, 0.0, 50.4]], "symbols": "Ba O Ba Sb Ba Sb Ba Ba O Ba Sb Ba Sb Ba Ba O Ba Sb Ba Sb Ba Ba O Ba Sb Ba Sb Ba Ba O Ba Sb Ba Sb Ba Ba O Ba Sb Ba Sb Ba Ba O Ba Sb Ba Sb Ba Ba O Ba Sb Ba Sb Ba Ba O Ba Sb Ba Sb Ba Ba O Ba Sb Ba Sb Ba Al Cr C Cr Al Cr C Cr Al Cr C Cr Al Cr C Cr Al Cr C Cr Al Cr C Cr Al Cr C Cr Al Cr C Cr Al Cr C Cr Al Cr C Cr Al Cr C Cr Al Cr C Cr Al Cr C Cr Al Cr C Cr Al Cr C Cr Al Cr C Cr Al Cr C Cr Al Cr C Cr Al Cr C Cr Al Cr C Cr Al Cr C Cr Al Cr C Cr Al Cr C Cr Al Cr C Cr Al Cr C Cr Al Cr C Cr Al Cr C Cr Al Cr C Cr", "substrate_atoms": 70, "positions_from_the_learned_potential_A": [[-2.63, 7.1, 6.92], [-5.26, 7.79, 7.16], [-2.63, 0.59, 8.09], [-2.62, 4.11, 8.82], [-5.25, 6.33, 9.35], [-2.63, 8.91, 10.09], [-5.25, 2.84, 11.11], [-2.63, 5.81, 11.95], [-5.25, 5.81, 11.95], [-5.25, 8.8, 12.81], [-2.63, 2.68, 13.78], [-5.25, 5.09, 14.47], [-2.63, 7.5, 15.16], [-5.25, 1.37, 16.13], [-2.63, 4.36, 16.99], [-5.25, 4.36, 16.99], [-5.25, 7.35, 17.85], [-2.63, 1.22, 18.82], [-5.25, 3.63, 19.52], [-2.63, 6.04, 20.21], [-2.63, 9.41, 21.18], [-2.63, 2.91, 22.04], [-5.25, 2.91, 22.04], [-5.25, 5.89, 22.9], [-5.25, 9.26, 23.87], [-5.25, 2.18, 24.56], [-2.63, 4.59, 25.26], [-2.6, 7.88, 26.04], [-2.64, 1.47, 27.16], [-5.25, 1.92, 27.38], [-5.23, 4.44, 27.68], [-5.23, 7.89, 28.51], [-5.33, 0.89, 29.93], [-2.38, 3.08, 30.69], [-2.56, 6.57, 30.21], [-7.88, 7.1, 6.92], [-0.01, 7.79, 7.16], [-7.88, 0.59, 8.09], [-7.87, 4.11, 8.82], [0.0, 6.33, 9.35], [-7.88, 8.91, 10.09], [0.0, 2.84, 11.11], [-7.88, 5.81, 11.95], [0.0, 5.81, 11.95], [0.0, 8.8, 12.81], [-7.88, 2.68, 13.78], [0.0, 5.09, 14.47], [-7.88, 7.5, 15.16], [-0.0, 1.37, 16.13], [-7.88, 4.36, 16.99], [-0.0, 4.36, 16.99], [0.0, 7.35, 17.85], [-7.88, 1.22, 18.82], [-0.0, 3.63, 19.52], [-7.88, 6.04, 20.21], [-7.88, 9.41, 21.18], [-7.88, 2.91, 22.04], [0.0, 2.91, 22.04], [0.0, 5.89, 22.9], [-0.0, 9.26, 23.87], [-0.0, 2.18, 24.56], [-7.88, 4.59, 25.26], [-7.86, 7.9, 26.02], [-7.89, 1.49, 27.14], [-0.01, 1.79, 27.27], [-0.02, 4.32, 27.85], [0.06, 7.83, 28.4], [-0.05, 0.51, 29.79], [-8.2, 2.9, 30.69], [-7.75, 6.24, 30.27], [-5.83, 6.47, 43.48], [-4.63, 5.34, 41.32], [-4.19, 6.92, 40.28], [-5.81, 6.47, 39.22], [-4.61, 5.34, 37.14], [-5.81, 6.49, 35.08], [-4.18, 6.94, 34.02], [-4.69, 5.41, 32.99], [1.86, 7.15, 43.48], [-7.45, 6.02, 41.32], [-7.0, 7.6, 40.28], [1.88, 7.15, 39.22], [-7.42, 6.02, 37.15], [1.88, 7.16, 35.1], [-6.97, 7.65, 34.02], [-7.45, 6.1, 33.06], [-0.95, 7.83, 43.48], [0.24, 6.7, 41.32], [0.69, 8.28, 40.28], [-0.93, 7.83, 39.22], [0.27, 6.68, 37.15], [-0.93, 7.8, 35.1], [0.69, 8.29, 34.07], [0.25, 6.75, 33.02], [-5.08, 3.76, 43.48], [-3.88, 2.63, 41.32], [-3.44, 4.21, 40.28], [-5.06, 3.76, 39.22], [-3.85, 2.65, 37.13], [-5.07, 3.74, 35.02], [-3.48, 4.22, 33.94], [-3.86, 2.63, 32.92], [-7.89, 4.44, 43.48], [-6.7, 3.31, 41.32], [-6.25, 4.89, 40.28], [-7.87, 4.44, 39.22], [-6.67, 3.31, 37.13], [-7.87, 4.45, 35.05], [-6.26, 4.9, 33.98], [-6.72, 3.33, 32.93], [-0.2, 5.12, 43.48], [0.99, 3.99, 41.32], [1.44, 5.57, 40.28], [-0.18, 5.12, 39.22], [1.01, 3.98, 37.12], [-0.2, 5.1, 35.01], [1.43, 5.58, 33.99], [1.08, 4.01, 32.93], [-3.01, 5.8, 43.48], [-1.82, 4.66, 41.32], [-1.38, 6.25, 40.28], [-2.99, 5.8, 39.22], [-1.79, 4.67, 37.13], [-2.98, 5.78, 35.04], [-1.39, 6.24, 33.96], [-1.87, 4.62, 32.93], [-7.14, 1.73, 43.48], [-5.95, 0.6, 41.32], [-5.5, 2.18, 40.28], [-7.12, 1.73, 39.22], [-5.92, 0.62, 37.14], [-7.11, 1.74, 35.03], [-5.51, 2.17, 33.91], [-5.91, 0.5, 33.02], [0.55, 2.41, 43.48], [-8.76, 1.28, 41.32], [-8.32, 2.86, 40.28], [0.57, 2.41, 39.22], [-8.74, 1.3, 37.13], [0.54, 2.4, 34.99], [-8.31, 2.86, 34.0], [-8.71, 1.31, 32.9], [-2.26, 3.09, 43.48], [-1.07, 1.95, 41.32], [-0.63, 3.54, 40.28], [-2.24, 3.09, 39.22], [-1.04, 1.98, 37.12], [-2.23, 3.1, 35.01], [-0.61, 3.53, 33.88], [-1.16, 1.96, 32.91], [-3.76, 8.51, 43.48], [-2.57, 7.37, 41.32], [-2.13, 8.96, 40.28], [-3.75, 8.51, 39.22], [-2.55, 7.37, 37.15], [-3.76, 8.51, 35.09], [-2.11, 8.97, 34.1], [-2.57, 7.44, 33.04], [-6.58, 9.18, 43.48], [-5.38, 8.05, 41.32], [-7.57, 0.15, 40.28], [-6.56, 9.18, 39.22], [-5.37, 8.07, 37.15], [-6.55, 9.23, 35.02], [-7.57, 0.15, 33.95], [-5.35, 8.03, 32.96], [-1.51, 0.38, 43.48], [2.3, 8.73, 41.32], [0.12, 0.83, 40.28], [-1.49, 0.38, 39.22], [2.34, 8.76, 37.14], [-1.46, 0.42, 35.04], [0.13, 0.83, 33.87], [2.27, 8.67, 33.01], [-4.32, 1.05, 43.48], [-0.51, 9.41, 41.32], [-2.69, 1.5, 40.28], [-4.31, 1.05, 39.22], [-0.47, 9.43, 37.14], [-4.3, 1.1, 35.06], [-2.7, 1.49, 33.96], [-0.53, 9.33, 33.01]], "relaxed_positions_A": [[-2.63, 7.1, 6.92], [-5.26, 7.79, 7.16], [-2.63, 0.59, 8.09], [-2.62, 4.11, 8.82], [-5.25, 6.33, 9.35], [-2.63, 8.91, 10.09], [-5.25, 2.84, 11.11], [-2.63, 5.81, 11.95], [-5.25, 5.81, 11.95], [-5.25, 8.8, 12.81], [-2.63, 2.68, 13.78], [-5.25, 5.09, 14.47], [-2.63, 7.5, 15.16], [-5.25, 1.37, 16.13], [-2.63, 4.36, 16.99], [-5.25, 4.36, 16.99], [-5.25, 7.35, 17.85], [-2.63, 1.22, 18.82], [-5.25, 3.63, 19.52], [-2.63, 6.04, 20.21], [-2.63, 9.41, 21.18], [-2.63, 2.91, 22.04], [-5.25, 2.91, 22.04], [-5.25, 5.89, 22.9], [-5.25, 9.26, 23.87], [-5.25, 2.18, 24.56], [-2.63, 4.59, 25.26], [-2.62, 7.91, 26.08], [-2.63, 1.44, 27.21], [-5.25, 1.87, 27.3], [-5.19, 4.38, 27.73], [-5.27, 7.85, 28.48], [-5.34, 0.9, 29.95], [-2.39, 3.06, 30.69], [-2.64, 6.51, 30.19], [-7.88, 7.1, 6.92], [-0.01, 7.79, 7.16], [-7.88, 0.59, 8.09], [-7.87, 4.11, 8.82], [0.0, 6.33, 9.35], [-7.88, 8.91, 10.09], [0.0, 2.84, 11.11], [-7.88, 5.81, 11.95], [0.0, 5.81, 11.95], [0.0, 8.8, 12.81], [-7.88, 2.68, 13.78], [0.0, 5.09, 14.47], [-7.88, 7.5, 15.16], [0.0, 1.37, 16.13], [-7.88, 4.36, 16.99], [0.0, 4.36, 16.99], [0.0, 7.35, 17.85], [-7.88, 1.22, 18.82], [0.0, 3.63, 19.52], [-7.88, 6.04, 20.21], [-7.88, 9.41, 21.18], [-7.88, 2.91, 22.04], [0.0, 2.91, 22.04], [0.0, 5.89, 22.9], [0.0, 9.26, 23.87], [0.0, 2.18, 24.56], [-7.88, 4.59, 25.26], [-7.89, 7.92, 26.05], [-7.91, 1.48, 27.19], [-0.02, 1.77, 27.22], [-0.06, 4.24, 27.96], [0.02, 7.8, 28.51], [-0.04, 0.45, 29.92], [-8.18, 2.87, 30.69], [-7.83, 6.18, 30.11], [-5.82, 6.49, 43.42], [-4.63, 5.36, 41.27], [-4.18, 6.94, 40.23], [-5.8, 6.49, 39.16], [-4.58, 5.36, 37.1], [-5.79, 6.49, 35.06], [-4.17, 6.94, 34.0], [-4.66, 5.4, 32.99], [1.87, 7.17, 43.42], [-7.44, 6.04, 41.27], [-6.99, 7.62, 40.23], [1.89, 7.17, 39.16], [-7.4, 6.03, 37.11], [1.88, 7.16, 35.07], [-6.95, 7.64, 34.03], [-7.43, 6.11, 33.03], [-0.94, 7.85, 43.42], [0.25, 6.71, 41.27], [0.69, 8.3, 40.23], [-0.92, 7.85, 39.16], [0.28, 6.7, 37.11], [-0.92, 7.81, 35.06], [0.7, 8.3, 34.03], [0.28, 6.79, 32.96], [-5.07, 3.78, 43.42], [-3.88, 2.65, 41.27], [-3.43, 4.23, 40.23], [-5.05, 3.78, 39.16], [-3.83, 2.67, 37.1], [-5.06, 3.77, 35.0], [-3.44, 4.23, 33.95], [-3.84, 2.65, 32.94], [-7.88, 4.46, 43.42], [-6.69, 3.33, 41.27], [-6.24, 4.91, 40.23], [-7.86, 4.46, 39.16], [-6.65, 3.33, 37.09], [-7.88, 4.46, 35.03], [-6.26, 4.9, 33.97], [-6.71, 3.34, 32.92], [-0.19, 5.14, 43.42], [1.0, 4.0, 41.27], [1.44, 5.59, 40.23], [-0.17, 5.14, 39.16], [1.02, 4.0, 37.08], [-0.18, 5.13, 34.97], [1.44, 5.59, 33.94], [1.08, 4.0, 32.9], [-3.0, 5.81, 43.42], [-1.81, 4.68, 41.27], [-1.37, 6.26, 40.23], [-2.99, 5.81, 39.16], [-1.76, 4.69, 37.09], [-2.97, 5.79, 35.02], [-1.37, 6.25, 33.9], [-1.85, 4.63, 32.92], [-7.13, 1.75, 43.42], [-5.94, 0.62, 41.27], [-5.49, 2.2, 40.23], [-7.11, 1.75, 39.16], [-5.9, 0.64, 37.11], [-7.11, 1.75, 35.02], [-5.49, 2.2, 33.9], [-5.91, 0.53, 33.02], [0.56, 2.43, 43.42], [-8.75, 1.29, 41.27], [-8.31, 2.88, 40.23], [0.58, 2.43, 39.16], [-8.72, 1.31, 37.09], [0.56, 2.41, 34.97], [-8.3, 2.88, 33.98], [-8.7, 1.33, 32.91], [-2.25, 3.1, 43.42], [-1.06, 1.97, 41.27], [-0.62, 3.55, 40.23], [-2.24, 3.1, 39.16], [-1.02, 1.98, 37.09], [-2.24, 3.1, 35.02], [-0.6, 3.56, 33.89], [-1.12, 1.99, 32.92], [-3.75, 8.53, 43.42], [-2.56, 7.39, 41.27], [-2.12, 8.97, 40.23], [-3.74, 8.52, 39.16], [-2.54, 7.39, 37.11], [-3.76, 8.53, 35.07], [-2.09, 8.98, 34.07], [-2.56, 7.47, 33.03], [-6.57, 9.2, 43.42], [-5.38, 8.07, 41.27], [-7.56, 0.17, 40.23], [-6.55, 9.2, 39.16], [-5.36, 8.09, 37.11], [-6.55, 9.24, 35.01], [-7.57, 0.16, 33.95], [-5.34, 8.04, 32.96], [-1.5, 0.39, 43.42], [2.31, 8.75, 41.27], [0.13, 0.84, 40.23], [-1.49, 0.39, 39.16], [2.35, 8.77, 37.1], [-1.47, 0.42, 35.02], [0.14, 0.85, 33.86], [2.3, 8.66, 33.01], [-4.32, 1.07, 43.42], [-0.5, 9.42, 41.27], [-2.68, 1.52, 40.23], [-4.3, 1.07, 39.16], [-0.46, 9.44, 37.1], [-4.3, 1.11, 35.04], [-2.69, 1.51, 33.95], [-0.51, 9.37, 32.99]], "largest_force_eV_per_A": 0.074}, "notes_on_the_results": {"warnings": ["Alone, the slab of Ba₄Sb₂O carries a field, by which its bare levels were moved 0.12 eV.", "The Fermi level has reached r²SCAN's own conduction band, whose carriers hold it back, so the barriers are less sure. The edges are read just behind the relaxed atoms.", "A negative barrier's size isn't reliable, since the edges were corrected after the charge had settled, and the k-mesh misses the band's extremum. It means that there is little or no barrier, and that the other is about the gap.", "The joined cell has rearranged, moving an atom of Ba in Ba₄Sb₂O by 1.2 Å, and another search could end elsewhere."]}, "run_times": ["structure search with the learned potential PET-MAD and D3 (182 atoms): 338 s on 16 vCPUs (AMD EPYC).", "r²SCAN+rVV10 potentials and edges of a bulk crystal in our DFT code (7 atoms): 7 s on 16 vCPUs (AMD EPYC).", "HSE06 band edges of a bulk crystal in our DFT code (7 atoms): 7 s on 16 vCPUs (AMD EPYC).", "r²SCAN+rVV10 relaxation of a slab in our DFT code, 7 runs (70 to 182 atoms): 107 to 656 s each on 16 vCPUs (Intel Xeon).", "r²SCAN+rVV10 single point of a slab in our DFT code, 3 runs (182 atoms): 212 to 237 s each on 60 vCPUs (AMD EPYC).", "r²SCAN+rVV10 single point of a slab in our DFT code, 4 runs (70 to 112 atoms): 108 to 212 s each on 16 vCPUs (AMD EPYC, Intel Xeon)."]}